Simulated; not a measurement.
{"material": "amorphous Si₄₉Sr₃₀La₁₁Mg₁₀ oxide", "family": "silicate, aluminate and oxynitride glasses", "design": {"Al": 0, "Mg": 10, "Sr": 30, "La": 11, "Y": 0, "Sc": 0, "Ta": 0, "Ti": 0, "nitrogen": 0}, "nominal_atomic_percent": {"Si": 19.25, "Sr": 11.79, "La": 4.32, "Mg": 3.93, "O": 60.71}, "method": "One small cell of this glass, which a learned potential quenched from the melt. r²SCAN in the DFT code relaxed the atoms without spin, in a cell whose volume the potential had set, and HSE06 was run on the result. A gap lies between a cell's highest filled and lowest empty levels at Γ, so tail and defect states count. The formation energy is from the elements' crystals and O₂ and N₂ molecules, with no correction. The quench is many orders of magnitude faster than any real melt's, and the glass has no hydrogen or pores, so a deposited film may be denser or lighter. This composition may crystallise or unmix when it is really melted.", "check_against_measurements": "None of these values has been checked against measurements.", "atoms_in_the_cell": {"La": 4, "Mg": 3, "O": 49, "Si": 15, "Sr": 10}, "shows_crystalline_order": false, "formation_energy_ev_per_atom": -3.177, "r2scan_gap_ev": 4.307, "hse06_gap_ev": 5.398, "relaxation": {"converged": true, "steps": 8, "energy_change_ev": -0.107, "largest_force_left_ev_per_angstrom": 0.039}, "structure_from_the_learned_potential": {"cubic_cell_side_angstrom": 10.63, "positions_angstrom": {"La": [[3.034, 7.048, 7.079], [7.79, 1.473, 6.716], [1.702, 0.091, 8.273], [0.288, 8.81, 4.721]], "Mg": [[0.388, 0.003, 1.709], [3.785, 4.256, 2.342], [8.997, 2.36, 0.464]], "O": [[6.648, 7.582, 0.116], [9.935, 0.294, 8.483], [0.869, 1.881, 2.217], [7.182, 3.018, 4.451], [4.982, 6.873, 5.601], [6.381, 7.879, 3.689], [9.418, 0.499, 0.544], [9.946, 0.169, 3.463], [2.881, 3.002, 0.912], [1.463, 6.681, 5.215], [3.652, 5.652, 0.96], [8.308, 9.108, 2.623], [5.717, 0.078, 6.746], [3.857, 10.423, 2.566], [1.265, 4.151, 6.013], [7.903, 10.348, 5.008], [5.454, 2.929, 2.443], [6.539, 3.473, 7.428], [8.194, 2.543, 9.253], [9.87, 6.427, 9.618], [4.189, 0.437, 9.056], [1.998, 2.6, 8.017], [2.814, 4.623, 3.977], [1.107, 8.064, 8.315], [9.19, 5.441, 7.27], [10.282, 8.939, 10.3], [5.763, 3.431, 10.061], [3.54, 4.588, 7.118], [1.515, 9.168, 2.643], [8.068, 3.4, 1.866], [1.345, 10.437, 5.774], [3.24, 2.33, 5.652], [5.675, 8.803, 8.508], [3.549, 9.393, 7.172], [9.513, 2.576, 6.102], [3.745, 8.008, 3.546], [7.633, 5.081, 9.382], [1.615, 0.828, 10.627], [8.321, 6.365, 2.429], [7.807, 9.782, 9.55], [1.367, 6.926, 0.184], [8.765, 7.517, 4.737], [0.193, 4.803, 3.74], [7.367, 0.999, 2.708], [3.479, 6.695, 9.293], [0.233, 3.237, 0.079], [5.176, 5.613, 3.255], [3.425, 8.356, 0.893], [7.818, 7.509, 8.314]], "Si": [[1.468, 5.147, 4.648], [8.618, 6.114, 8.576], [6.956, 3.586, 8.992], [8.346, 10.538, 3.456], [4.816, 10.093, 7.96], [6.946, 8.392, 9.465], [3.058, 6.922, 0.194], [0.39, 7.626, 9.674], [4.996, 7.025, 3.971], [7.009, 2.631, 2.877], [1.421, 2.276, 0.76], [3.126, 9.016, 2.367], [7.978, 7.656, 3.296], [9.349, 10.251, 9.836], [2.567, 3.353, 6.69]], "Sr": [[10.335, 3.422, 8.192], [5.124, 4.092, 5.28], [0.633, 1.99, 4.547], [3.784, 0.106, 5.02], [10.251, 5.268, 1.464], [6.43, 5.439, 1.094], [4.626, 1.193, 0.753], [6.914, 8.443, 6.171], [3.589, 4.145, 9.516], [8.819, 4.8, 5.014]]}}, "structure_relaxed_by_dft": {"cubic_cell_side_angstrom": 10.63, "positions_angstrom": {"La": [[3.095, 7.089, 7.111], [7.87, 1.446, 6.773], [1.678, 0.108, 8.277], [0.296, 8.787, 4.694]], "Mg": [[0.378, 10.625, 1.702], [3.794, 4.22, 2.361], [9.037, 2.368, 0.457]], "O": [[6.536, 7.582, 0.125], [9.858, 0.203, 8.471], [0.9, 1.861, 2.238], [7.19, 3.011, 4.443], [4.987, 6.848, 5.584], [6.353, 7.894, 3.677], [9.428, 0.506, 0.538], [9.949, 0.149, 3.456], [2.914, 2.955, 0.92], [1.535, 6.691, 5.281], [3.582, 5.618, 0.996], [8.296, 9.104, 2.606], [5.732, 0.076, 6.755], [3.836, 10.382, 2.565], [1.254, 4.141, 5.993], [7.933, 10.358, 5.005], [5.465, 2.898, 2.439], [6.585, 3.477, 7.428], [8.247, 2.584, 9.248], [9.904, 6.396, 9.551], [4.202, 0.442, 9.06], [1.963, 2.607, 8.001], [2.848, 4.631, 4.002], [1.131, 8.096, 8.343], [9.127, 5.538, 7.206], [10.212, 8.898, 10.312], [5.808, 3.449, 10.062], [3.518, 4.596, 7.14], [1.497, 9.117, 2.604], [8.083, 3.383, 1.868], [1.33, 10.418, 5.749], [3.251, 2.347, 5.667], [5.625, 8.786, 8.498], [3.525, 9.445, 7.15], [9.54, 2.618, 6.139], [3.716, 7.94, 3.524], [7.659, 5.111, 9.377], [1.59, 0.834, 10.606], [8.282, 6.374, 2.389], [7.717, 9.807, 9.646], [1.349, 6.931, 0.182], [8.734, 7.511, 4.701], [0.218, 4.93, 3.722], [7.366, 0.989, 2.706], [3.491, 6.653, 9.314], [0.271, 3.254, 0.106], [5.224, 5.584, 3.251], [3.425, 8.331, 0.884], [7.82, 7.57, 8.359]], "Si": [[1.504, 5.177, 4.661], [8.602, 6.158, 8.55], [6.992, 3.601, 8.987], [8.349, 10.525, 3.447], [4.804, 10.109, 7.945], [6.879, 8.408, 9.491], [3.043, 6.898, 0.209], [0.378, 7.632, 9.671], [4.995, 7.0, 3.953], [7.018, 2.618, 2.878], [1.441, 2.262, 0.782], [3.11, 8.972, 2.361], [7.945, 7.66, 3.268], [9.293, 10.221, 9.86], [2.555, 3.368, 6.693]], "Sr": [[10.357, 3.577, 8.182], [5.148, 4.09, 5.326], [0.629, 1.949, 4.576], [3.834, 0.142, 4.993], [10.264, 5.306, 1.461], [6.421, 5.425, 1.072], [4.671, 1.134, 0.762], [6.928, 8.448, 6.149], [3.61, 4.106, 9.528], [8.807, 4.801, 4.966]]}}, "run_times": ["a learned potential's quench at 7 K/ps in LAMMPS, 4 melts to a run, 4 runs (397 to 402 atoms): 4,212 to 4,335 s each on 4 vCPUs (AMD EPYC).", "a learned potential's quench of 6 small cells in LAMMPS (79 atoms): 207 s on 4 vCPUs (AMD EPYC).", "r²SCAN relaxation, 6 runs (79 to 81 atoms): 19 to 100 s each on 16 vCPUs (AMD EPYC, Intel Xeon).", "r²SCAN single point, 6 runs (79 to 81 atoms): 12 to 26 s each on 16 vCPUs (Intel Xeon).", "HSE06 single point, 6 runs (79 to 81 atoms): 27 to 65 s each on 16 vCPUs (Intel Xeon)."]}